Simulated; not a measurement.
{"series": "The Σ37 (610)[001] symmetric tilt boundary in CsCl type crystals", "what_changes": "the crystal", "about": "These values are gathered from the members' own records, and the series may have further members that aren't given here. A pair of members is compared in the methods that have both. The methods disagree on it if two put it in opposite orders, each by more than any stated margin, and it's otherwise too close to tell if one is within that margin. Signs are counted likewise. A percentage is null where the mean size is within the margin. Agreement between methods doesn't show that they're right.", "quantities": [{"quantity": "the boundary's energy, in J/m²", "methods_and_checks": [{"for": ["CoAl"], "about": "DFT at 0 K in the DFT code, on the lowest form that a search with potentials found, but for any that was set aside. The boundary has the crystal's own composition. The parted faces keep the boundary's repeat, with no larger reconstruction, and may keep part of the boundary. A larger repeat or a further search may find a weaker cut. Our energies of conducting compounds' boundaries have no lab check, as we found no usable measurement."}, {"for": ["IrAl"], "about": "DFT at 0 K in the DFT code, on the lowest form that a search with potentials found, but for any that was set aside. r²SCAN relaxed it, and PBEsol and RPBE are single points, scaled to their own bulk volumes. The boundary has the crystal's own composition. The parted faces keep the boundary's repeat, or a small multiple of it, with no larger reconstruction, and may keep part of the boundary. A larger repeat or a further search may find a weaker cut. Our energies of conducting compounds' boundaries have no lab check, as we found no usable measurement."}, {"for": ["NiAl", "RhAl", "RuAl"], "about": "DFT at 0 K in the DFT code, on the lowest form that a search with potentials found, but for any that was set aside. r²SCAN relaxed it, and PBEsol and RPBE are single points, scaled to their own bulk volumes. The boundary has the crystal's own composition. The parted faces keep the boundary's repeat, with no larger reconstruction, and may keep part of the boundary. A larger repeat or a further search may find a weaker cut. Our energies of conducting compounds' boundaries have no lab check, as we found no usable measurement."}], "members": [{"member": "CoAl"}, {"member": "IrAl", "r²SCAN": 1.284, "PBEsol": 1.242, "RPBE": 1.094}, {"member": "NiAl", "r²SCAN": 1.091, "PBEsol": 1.034, "RPBE": 0.904}, {"member": "RhAl", "r²SCAN": 1.326, "PBEsol": 1.291, "RPBE": 1.13}, {"member": "RuAl", "r²SCAN": 1.422, "PBEsol": 1.426, "RPBE": 1.27}]}, {"quantity": "the work of separation, in J/m²", "methods_and_checks": [{"for": ["CoAl"], "about": "DFT at 0 K in the DFT code, on the lowest form that a search with potentials found, but for any that was set aside. The boundary has the crystal's own composition. The parted faces keep the boundary's repeat, with no larger reconstruction, and may keep part of the boundary. A larger repeat or a further search may find a weaker cut. Our energies of conducting compounds' boundaries have no lab check, as we found no usable measurement."}, {"for": ["IrAl"], "about": "DFT at 0 K in the DFT code, on the lowest form that a search with potentials found, but for any that was set aside. r²SCAN relaxed it, and PBEsol and RPBE are single points, scaled to their own bulk volumes. The boundary has the crystal's own composition. The parted faces keep the boundary's repeat, or a small multiple of it, with no larger reconstruction, and may keep part of the boundary. A larger repeat or a further search may find a weaker cut. Our energies of conducting compounds' boundaries have no lab check, as we found no usable measurement."}, {"for": ["NiAl", "RhAl", "RuAl"], "about": "DFT at 0 K in the DFT code, on the lowest form that a search with potentials found, but for any that was set aside. r²SCAN relaxed it, and PBEsol and RPBE are single points, scaled to their own bulk volumes. The boundary has the crystal's own composition. The parted faces keep the boundary's repeat, with no larger reconstruction, and may keep part of the boundary. A larger repeat or a further search may find a weaker cut. Our energies of conducting compounds' boundaries have no lab check, as we found no usable measurement."}], "members": [{"member": "CoAl"}, {"member": "IrAl", "r²SCAN": 3.79, "PBEsol": 4.01, "RPBE": 3.18}, {"member": "NiAl", "r²SCAN": 3.81, "PBEsol": 3.95, "RPBE": 3.12}, {"member": "RhAl", "r²SCAN": 3.66, "PBEsol": 3.89, "RPBE": 3.04}, {"member": "RuAl", "r²SCAN": 3.99, "PBEsol": 4.36, "RPBE": 3.51}]}, {"quantity": "the excess volume, in Å³/Å²", "methods_and_checks": [{"for": ["CoAl"], "about": "DFT at 0 K in the DFT code, on the lowest form that a search with potentials found, but for any that was set aside. The boundary has the crystal's own composition. The parted faces keep the boundary's repeat, with no larger reconstruction, and may keep part of the boundary. A larger repeat or a further search may find a weaker cut. Our energies of conducting compounds' boundaries have no lab check, as we found no usable measurement."}, {"for": ["IrAl"], "about": "DFT at 0 K in the DFT code, on the lowest form that a search with potentials found, but for any that was set aside. r²SCAN relaxed it, and PBEsol and RPBE are single points, scaled to their own bulk volumes. The boundary has the crystal's own composition. The parted faces keep the boundary's repeat, or a small multiple of it, with no larger reconstruction, and may keep part of the boundary. A larger repeat or a further search may find a weaker cut. Our energies of conducting compounds' boundaries have no lab check, as we found no usable measurement."}, {"for": ["NiAl", "RhAl", "RuAl"], "about": "DFT at 0 K in the DFT code, on the lowest form that a search with potentials found, but for any that was set aside. r²SCAN relaxed it, and PBEsol and RPBE are single points, scaled to their own bulk volumes. The boundary has the crystal's own composition. The parted faces keep the boundary's repeat, with no larger reconstruction, and may keep part of the boundary. A larger repeat or a further search may find a weaker cut. Our energies of conducting compounds' boundaries have no lab check, as we found no usable measurement."}], "members": [{"member": "CoAl"}, {"member": "IrAl", "r²SCAN": 0.43}, {"member": "NiAl", "r²SCAN": 0.29}, {"member": "RhAl", "r²SCAN": 0.38}, {"member": "RuAl", "r²SCAN": 0.18}]}]}